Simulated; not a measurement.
{"property": "wetting of a surface by a metal: the energies of its first pseudomorphic layers", "metal": "Au", "substrate": "Nb(110)", "series": ["Whole layers on Nb(110), by the metal", "Whole layers of Au, by the substrate"], "slab": "The slab was cut from the bulk crystal, and its lowest 2 atoms are held. Its cell has 8 atoms.", "method": "Plane-wave PAW DFT, with a dipole correction, a 17×15 k-mesh and 0.15 eV of Gaussian smearing, from which the energies are extrapolated to none. r²SCAN+rVV10 (cutoff 450 eV) chose the structures. PBEsol (420 eV), rev-vdW-DF2 (420 eV) and RPBE (420 eV) relaxed those again wherever they give a value, with no wider search. Each of these has its own lattice constant. In the DFT code each final energy had a search for lower electronic states with collinear spins, which doesn't try every magnetic order. There is no spin–orbit, zero-point or thermal term, and no vibrations were calculated. The free atom is in each method's lowest state, which needn't be the real atom's.", "search": "Each layer has one atom in the face's smallest cell. It was relaxed from each deep hollow of the best stack so far. Each method then relaxed the best again from a shifted start with no symmetry, while the other places may be saddles. The buried layer began as the first, with its atom and the substrate's top one swapped. The face's smallest cell allows nothing with a longer period, such as a slightly denser or looser layer, a dislocation, a ripple, or an alloy or antiferromagnetic order within a layer, any of which could lie lower. The clean face is unreconstructed too, which favours wetting where the real one reconstructs.", "definitions": "A layer's energy is the best stack's with it less the best without it, for each atom, over the unstrained bulk metal. If the first is negative, a whole layer is lower than large islands on this bare surface, so the metal wets it in equilibrium. If it's positive, this pseudomorphic layer alone doesn't wet.", "known_errors": "This method missed our own mark against measurements. In r²SCAN+rVV10 the first layer's sign gave the observed growth in 29 of 35 pairs, and wrongly said 'wets' in 1 and 'does not wet' in 5, while guessing that metals alone are wetted gets 29. Most of the latter misses are cobalt's. Real growth needn't be in equilibrium, and no nitride or carbide was among those pairs. On twelve of their own faces, metals' layers, which should be zero, were within 0.04 eV of it (about 1% of their cohesive energies). The smallest cell can hold a layer that isn't stable. Growing a stack layer by layer can miss a lower one. ", "layers'_energies_over_the_bulk_metal_eV": {"layer 1": {"r²SCAN+rVV10": -0.74, "PBEsol": -0.75, "rev-vdW-DF2": -0.76, "RPBE": -0.8}, "layer 2": {"r²SCAN+rVV10": -0.11, "PBEsol": -0.09, "rev-vdW-DF2": -0.11, "RPBE": -0.11}, "layer 3": {"r²SCAN+rVV10": 0.07, "PBEsol": 0.06, "rev-vdW-DF2": 0.06, "RPBE": 0.06}}, "agreement_on_the_sign": {"layer 1": "all 4 methods agree", "layer 2": "all 4 methods agree", "layer 3": "all 4 methods agree"}, "first_layer's_change_of_the_surface_energy_J_per_m2": {"r²SCAN+rVV10": -1.56, "PBEsol": -1.59, "rev-vdW-DF2": -1.59, "RPBE": -1.64}, "first_layer's_binding_against_free_atoms_eV": {"r²SCAN+rVV10": 4.56, "PBEsol": 4.49, "rev-vdW-DF2": 4.13, "RPBE": 3.26}, "first_layer_buried_under_the_substrate's_top_layer_over_lying_on_it_eV": {"r²SCAN+rVV10": 0.9, "PBEsol": 0.89, "rev-vdW-DF2": 0.91, "RPBE": 1.0}, "free_atom's_unpaired_electrons": {"r²SCAN+rVV10": 1.0, "PBEsol": 1.0, "rev-vdW-DF2": 1.0, "RPBE": 1.0}, "bulk_metal_cohesive_energy_eV": {"r²SCAN+rVV10": 3.82, "PBEsol": 3.73, "rev-vdW-DF2": 3.37, "RPBE": 2.46}, "in_r²SCAN+rVV10": {"surface_cell_ang": [[2.852, 0.0], [1.902, 2.689]], "bulk_metal": "fcc, with a = 4.101 Å", "principal_strains_of_the_layers_percent": {"against its own fcc (111)": [13.6, -7.3], "against bcc (110) at the same volume per atom": [1.2, 1.2]}, "clean_slab": {"work_function_eV": 4.68}, "with 1 layer": {"neighbours_beneath_from_the_first_layer_up": ["2 Nb at 2.80 Å and 1 Nb at 3.04 Å"], "bader_charges_from_the_first_layer_up_e": [-0.44], "Hirshfeld_moments_from_the_first_layer_up_muB": [0.0], "top_layer's_d_band_centre_within_-10_to_8_eV_of_the_Fermi_level_eV": -4.37, "work_function_eV": 4.39, "atoms_ang": ["Nb 0.000 0.000 2.000", "Nb 0.951 1.345 4.329", "Nb 0.002 0.000 6.650", "Nb 0.955 1.346 8.980", "Nb 0.006 0.002 11.298", "Nb 0.962 1.348 13.638", "Nb 0.019 0.007 15.955", "Nb 0.967 1.360 18.249", "Au 2.152 2.539 20.497"]}, "with 2 layers": {"neighbours_beneath_from_the_first_layer_up": ["2 Nb at 2.81 Å and 1 Nb at 2.97 Å", "2 Au at 2.90 Å and 1 Au at 2.92 Å"], "top_layer's_other_places_over_this_one_eV": {"2 Au at 2.89 Å and 1 Au at 2.96 Å": 0.02}, "bader_charges_from_the_first_layer_up_e": [-0.39, -0.07], "Hirshfeld_moments_from_the_first_layer_up_muB": [0.0, 0.0], "top_layer's_d_band_centre_within_-10_to_8_eV_of_the_Fermi_level_eV": -3.64, "work_function_eV": 4.94, "atoms_ang": ["Nb 0.000 0.000 2.000", "Nb 0.951 1.345 4.329", "Nb 0.002 -0.002 6.649", "Nb 0.957 1.339 8.977", "Nb 0.010 -0.010 11.296", "Nb 0.967 1.329 13.630", "Nb 0.023 -0.021 15.937", "Nb 0.968 1.326 18.271", "Au 2.231 2.450 20.519", "Au 3.631 3.477 22.840"]}, "with 3 layers": {"neighbours_beneath_from_the_first_layer_up": ["2 Nb at 2.81 Å and 1 Nb at 3.04 Å", "2 Au at 2.90 Å and 1 Au at 2.91 Å", "2 Au at 2.88 Å and 1 Au at 2.92 Å"], "top_layer's_other_places_over_this_one_eV": {"2 Au at 2.87 Å and 1 Au at 2.98 Å, and straight above Au at a depth of 4.63 Å": 0.01}, "bader_charges_from_the_first_layer_up_e": [-0.41, -0.01, -0.04], "Hirshfeld_moments_from_the_first_layer_up_muB": [0.0, 0.0, 0.0], "top_layer's_d_band_centre_within_-10_to_8_eV_of_the_Fermi_level_eV": -3.51, "work_function_eV": 5.23, "atoms_ang": ["Nb 0.000 0.000 2.000", "Nb 0.951 1.345 4.329", "Nb 0.001 0.000 6.649", "Nb 0.954 1.344 8.980", "Nb 0.007 -0.001 11.298", "Nb 0.963 1.341 13.632", "Nb 0.018 -0.007 15.944", "Nb 0.968 1.338 18.262", "Au 2.151 2.517 20.518", "Au 3.572 3.529 22.835", "Au 4.953 4.570 25.133"]}, "with the buried layer": {"top_atoms_ang": ["Nb 0.947 1.349 13.624", "Nb -0.008 0.007 15.906", "Au 0.796 1.456 18.236", "Nb 2.153 2.511 20.538"]}}, "run_times": ["r²SCAN+rVV10 relaxation of a bulk metal in the DFT code, 2 runs (1 atoms): 8 to 10 s each on 8 vCPUs (AMD EPYC).", "r²SCAN+rVV10 relaxation of a clean slab (8 atoms): 112 s on 16 vCPUs (AMD EPYC).", "r²SCAN+rVV10 relaxation of whole layers, with the search for lower states, in the DFT code, 10 runs (9 to 11 atoms): 305 to 670 s each on 8 vCPUs (AMD EPYC).", "r²SCAN+rVV10 relaxation of whole layers from a shifted start, with no symmetry, in the DFT code, 4 runs (9 to 11 atoms): 64 to 237 s each on 8 vCPUs (AMD EPYC).", "PBEsol relaxation of a bulk metal in the DFT code, 2 runs (1 atoms): 7 to 8 s each on 8 vCPUs (AMD EPYC).", "PBEsol relaxation of a clean slab (8 atoms): 14 s on 16 vCPUs (AMD EPYC).", "PBEsol relaxation of whole layers, with the search for lower states, in the DFT code, 4 runs (9 to 11 atoms): 140 to 464 s each on 8 vCPUs (AMD EPYC, Intel Xeon).", "PBEsol relaxation of whole layers from a shifted start, with no symmetry, in the DFT code, 4 runs (9 to 11 atoms): 55 to 87 s each on 8 vCPUs (AMD EPYC, Intel Xeon).", "rev-vdW-DF2 relaxation of a bulk metal in the DFT code, 2 runs (1 atoms): 7 to 9 s each on 8 vCPUs (AMD EPYC).", "rev-vdW-DF2 relaxation of a clean slab (8 atoms): 19 s on 16 vCPUs (AMD EPYC).", "rev-vdW-DF2 relaxation of whole layers, with the search for lower states, in the DFT code, 4 runs (9 to 11 atoms): 141 to 246 s each on 8 vCPUs (AMD EPYC).", "rev-vdW-DF2 relaxation of whole layers from a shifted start, with no symmetry, in the DFT code, 4 runs (9 to 11 atoms): 61 to 128 s each on 8 vCPUs (AMD EPYC).", "RPBE relaxation of a bulk metal in the DFT code, 2 runs (1 atoms): 7 to 8 s each on 8 vCPUs (AMD EPYC).", "RPBE relaxation of a clean slab (8 atoms): 16 s on 16 vCPUs (AMD EPYC).", "RPBE relaxation of whole layers, with the search for lower states, in the DFT code, 4 runs (9 to 11 atoms): 136 to 286 s each on 8 vCPUs (AMD EPYC).", "RPBE relaxation of whole layers from a shifted start, with no symmetry, in the DFT code, 4 runs (9 to 11 atoms): 72 to 203 s each on 8 vCPUs (AMD EPYC).", "r²SCAN+rVV10 single point of a clean slab, with the search for lower states, in the DFT code (8 atoms): 85 s on 16 vCPUs (AMD EPYC).", "r²SCAN+rVV10 states of a free atom in the DFT code (1 atoms): 21 s on 8 vCPUs (AMD EPYC).", "PBEsol single point of a clean slab, with the search for lower states, in the DFT code (8 atoms): 44 s on 16 vCPUs (AMD EPYC).", "PBEsol states of a free atom in the DFT code (1 atoms): 10 s on 8 vCPUs (AMD EPYC).", "rev-vdW-DF2 single point of a clean slab, with the search for lower states, in the DFT code (8 atoms): 45 s on 16 vCPUs (AMD EPYC).", "rev-vdW-DF2 states of a free atom in the DFT code (1 atoms): 17 s on 8 vCPUs (AMD EPYC).", "RPBE single point of a clean slab, with the search for lower states, in the DFT code (8 atoms): 42 s on 16 vCPUs (AMD EPYC).", "RPBE states of a free atom in the DFT code (1 atoms): 9 s on 8 vCPUs (AMD EPYC)."]}